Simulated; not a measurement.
{"reaction": "MoO2Br2 + AlH3 → MoH(O)2Br + AlH2Br", "what": "Exchange of ligands in the gas: Br on Mo changes places with H on the Al of AlH3.", "about": "One reaction of two uncharged molecules in the gas. The first is a precursor for atomic layer or chemical vapour deposition, a fragment of one or the product of its earlier exchanges, and the other a co-reactant, etchant, by-product or radical that it may meet. Such reactions run where doses overlap, and are only analogues of those on a surface. The reaction was listed by rule, so the same pair may react faster in another way, and its molecules may never have been made. Each is taken as a monomer, though some, such as BH3 and many of Al's, dimerise. Formulas show which atoms are joined, and no multiple bonds.", "method": {"program": "PySCF 2.15.1, in Gaussian basis sets with density fitting. Elements beyond Kr have scalar-relativistic core potentials, and lighter ones no relativity.", "search": "The learned potential OrbMol-v2 searched each molecule's shapes, conformers and spins. It sought the path from random guesses with the bonds half made, and by drawing the free molecules together, and followed each saddle down on both sides. Isomers of one complex are taken to interconvert freely.", "structures": "The lowest few forms of each molecule and the lowest path's saddles were relaxed in ωB97X-D3(BJ), in def2-TZVP with def2-SVP on C and H. So were that path's intermediates, and the reactants' complex and the deepest one where the potential binds them by over 34 kJ/mol, in one whole spin. That functional also gave the harmonic vibrations (by finite differences), the dipoles, the Mayer bond orders and the Hirshfeld charges, whose free atoms are spherical, spin-restricted Hartree–Fock ones.", "energies": "Single points on those structures in def2-TZVPD, with no counterpoise correction. ωB97M-V is the main method, and each molecule has the spin that is lowest in it. Open shells are unrestricted, and so is a singlet saddle, pair's complex or molecule with a partly filled d shell, where ωB97X-D3(BJ) finds that lower. Those states were tested for stability only in that functional, from which the others start. The d⁰ molecules of Cr, Ru and Os were tested too, unless a doubt says otherwise, but are taken as open shells only where all four functionals prefer that by 8 kJ/mol or more, since exact exchange favours it. Other singlet molecules are restricted and untested. r²SCAN has no exact exchange, and usually puts barriers too low. Spin–orbit coupling is left out, but for the levels of free O, OH and halogen atoms, which are from separate first-order PBE0 runs in our DFT code.", "CCSD(T)": "On restricted Hartree–Fock orbitals with a frozen core, in def2-TZVPP, plus MP2's change on going to def2-QZVPP. It isn't extrapolated to a complete basis. Transition metals' outer s and p shells, and the d shells of Ga to Br and In to I, are correlated in these valence bases with no counterpoise correction, which overbinds their saddles and complexes (by up to 26 kJ/mol, or 39%, in a few tests in MP2).", "thermal_terms": "Ideal gases at 1 bar, of rigid rotors with unscaled harmonic vibrations, each in one conformer. The entropy of modes under about 100 cm⁻¹ is damped by Grimme's formula. All the methods share these terms.", "rates": "Transition-state theory from the free reactants over each saddle, with Eckart's tunnelling. That is in series with their meeting, as hard spheres 5 Å across, and with the products' parting, by detailed balance with such a meeting (or for a single product, with its falling apart at kT/h). They're forward rates, in the limit of high pressure, with any complex in a steady state. An error of 10 kJ/mol changes one eightfold at 300 °C. The shared entropies' error can be tenfold too, and isn't in the spread."}, "known_errors": ["Against measurements on small molecules, ωB97M-V missed three of our five marks. Its reaction enthalpies are off by 7 kJ/mol on average (8%) in 27 cases with no transition metal, which passed, and by 20 (24%) in 14 with one, which missed. Its 16 rates of abstraction are off threefold on average, which passed. Its 12 other rates are off twentyfold, and their changes between like cases by 106%, which missed. The worst are its only two of transition metals: Ti(NMe2)4 with NH3 is ten million times too slow, for no known reason, and Fe(CO)4 with H2, which changes spin, 20,000 times too fast. Its 20 activation energies are off by 7 kJ/mol (42%), which missed. In that order CCSD(T), which lacks that Ti case, is off by 6%, 16%, elevenfold, eightfold and 21%. Four more cases have no calculated rate. Nearly all the rates are of silanes and germanes, and none is of Mo, W, Ru, Rh or Ir, nor of an exchange between centres, a silylation, an addition to an oxo or a transfer of O.", "In 47 random cases with a rate, most of them small, a separate search from other random starts gave one over ten times higher in 1 (2%), by 300,000 times, and over ten times lower in 2.", "DFT refines only the potential's lowest saddle for a stage, unless that fails. "], "molecules": {"MoO2Br2": {"spin": "singlet", "reacting_bonds": ["Mo–Br 2.38 Å, order 1.03"], "charges_e": ["Mo +0.83"], "dipole_D": 1.25, "symmetry_number": 2}, "AlH3": {"spin": "singlet", "reacting_bonds": ["Al–H 1.59 Å, order 0.95"], "charges_e": ["Al +0.49"], "dipole_D": 0.0, "symmetry_number": 6}, "MoH(O)2Br": {"spin": "singlet", "reacting_bonds": ["Mo–H 1.70 Å, order 0.93"], "charges_e": ["Mo +0.83"], "dipole_D": 1.61, "symmetry_number": 1}, "AlH2Br": {"spin": "singlet", "reacting_bonds": ["Al–Br 2.25 Å, order 1.18"], "charges_e": ["Al +0.49"], "dipole_D": 1.27, "symmetry_number": 2}}, "reaction_enthalpy_at_298_K_kJ_mol": {"ωB97M-V": -35.9, "PW6B95-D3(BJ)": -25.0, "PBE0-D3(BJ)": -25.2, "r²SCAN-D4": -20.4, "CCSD(T)": -25.8, "range": "15.5 kJ/mol, 59% of their mean size", "signs": "agree"}, "of_which_zero_point_kJ_mol": 4.5, "reaction_entropy_at_298_K_J_mol_K": 24.3, "ωB97M-V_reaction_free_energy_at_1_bar_kJ_mol": {"100 °C": -45.2, "200 °C": -47.9, "300 °C": -50.6, "400 °C": -53.4}, "paths": [{"whole_spin": "singlet", "tries": 64, "path": "The lowest found. A lower one may exist.", "stages": [{"saddle_between": "the reactants' complex and the products' complex, by descents in DFT", "imaginary_mode_cm-1": "155i", "enthalpy_over_the_free_reactants_at_298_K_kJ_mol": {"ωB97M-V": -75.7, "PW6B95-D3(BJ)": -75.9, "PBE0-D3(BJ)": -74.1, "r²SCAN-D4": -65.9, "CCSD(T)": -65.4, "range": "10.5 kJ/mol, 15% of their mean size", "signs": "agree"}, "of_which_zero_point_kJ_mol": 11.9, "entropy_at_298_K_J_mol_K": -154.8, "parting": ["Mo–Br 2.51 Å, order 1.00", "Al–H 2.29 Å, order 0.08"], "forming": ["Mo–H 1.69 Å, order 0.82", "Al–Br 3.27 Å, order 0.10"], "other_bonds_between_the_two": ["Mo–Al 2.86 Å, order 0.15", "O–Al 1.80 Å, order 0.81"], "charge_on_the_first_reactants_atoms_e": -0.16, "structure_Å": "Mo 0.00 0.00 0.00; Br -2.40 -0.28 0.20; Br -0.16 -2.08 -1.38; O 0.23 1.52 -0.59; O 0.82 -0.39 1.54; Al 1.85 -1.83 1.19; H 1.46 -0.52 -0.65; H 3.34 -1.51 0.83; H 1.23 -3.19 1.67"}], "lowest_complexes_found": [{"what": "the products' complex", "enthalpy_over_the_free_reactants_at_298_K_kJ_mol": {"ωB97M-V": -152.5, "PW6B95-D3(BJ)": -150.6, "PBE0-D3(BJ)": -149.8, "r²SCAN-D4": -143.6, "range": "8.9 kJ/mol, 6% of their mean size", "signs": "agree"}, "entropy_at_298_K_J_mol_K": -148.2, "parting": ["Mo–Br 2.58 Å, order 0.76", "Al–H 3.98 Å, order 0.00"], "forming": ["Mo–H 1.68 Å, order 0.92", "Al–Br 2.51 Å, order 0.47"], "other_bonds_between_the_two": ["O–Al 1.81 Å, order 0.74"], "charge_on_the_first_reactants_atoms_e": 0.0}]}], "rates": {"°C": [100, 200, 300, 400], "log10_rate_constant_cm3_per_molecule_and_s": {"ωB97M-V": [-9.4, -9.3, -9.3, -9.3], "PW6B95-D3(BJ)": [-9.4, -9.3, -9.3, -9.3], "PBE0-D3(BJ)": [-9.4, -9.3, -9.3, -9.3], "r²SCAN-D4": [-9.4, -9.3, -9.3, -9.4], "CCSD(T)": [-9.4, -9.3, -9.3, -9.5], "range": [0.0, 0.0, 0.0, 0.2]}, "ωB97M-V_log10_chance_per_collision": [0.0, 0.0, 0.0, 0.0], "ωB97M-V_limited_at_300_°C_by": "the reactants' meeting, so this is only a ceiling, and the need to line up can make the real rate far lower", "ωB97M-V_tunnelling_factor_at_the_highest_saddle": [1.0, 1.0, 1.0, 1.0]}, "doubts": ["Some of these results are doubtful; see the notes after them."], "notes_on_the_results": {"doubts": ["Its highest saddle lies below the free reactants in electronic energy, where transition-state theory overstates the rate."]}, "run_times": ["search over shapes, conformers and spins, with the learned potential OrbMol-v2, 4 runs (4 to 5 atoms): 13 to 17 s each on 4 vCPUs (AMD EPYC, Intel Xeon).", "ωB97X-D3(BJ) relaxations and vibrations, and single points in four functionals, in PySCF, 2 runs (5 atoms): 125 to 280 s each on 8 vCPUs (AMD EPYC).", "ωB97X-D3(BJ) relaxations and vibrations, and single points in four functionals, in PySCF, 2 runs (4 atoms): 15 to 61 s each on 4 vCPUs (AMD EPYC).", "search for a reaction's path, with the learned potential OrbMol-v2 (9 atoms): 161 s on 16 vCPUs (AMD EPYC).", "ωB97X-D3(BJ) single points along a path, and a saddle search from its top, in PySCF (9 atoms): 3,195 s on 8 vCPUs (AMD EPYC).", "ωB97X-D3(BJ) relaxation of a complex, its vibrations, and single points in four functionals, in PySCF, 2 runs (9 atoms): 866 to 1,166 s each on 8 vCPUs (AMD EPYC).", "CCSD(T) in a triple-zeta basis, and MP2 in that and a quadruple-zeta one, in PySCF (9 atoms): 1,748 s on 16 vCPUs (AMD EPYC).", "CCSD(T) in a triple-zeta basis, and MP2 in that and a quadruple-zeta one, in PySCF, 2 runs (5 atoms): 313 to 796 s each on 8 vCPUs (AMD EPYC).", "CCSD(T) in a triple-zeta basis, and MP2 in that and a quadruple-zeta one, in PySCF, 2 runs (4 atoms): 7 to 25 s each on 4 vCPUs (AMD EPYC)."]}